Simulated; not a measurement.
{"reaction": "MoCl4 + Si2H6 → Mo(SiH3)Cl3 + SiH3Cl", "what": "Silylation in the gas: Cl on Mo changes places with SiH3 on the Si of Si2H6.", "about": "One reaction of two uncharged molecules in the gas. The first is a precursor for atomic layer or chemical vapour deposition, a fragment of one or the product of its earlier exchanges, and the other a co-reactant, etchant, by-product or radical that it may meet. Such reactions run where doses overlap, and are only analogues of those on a surface. The reaction was listed by rule, so the same pair may react faster in another way, and its molecules may never have been made. Each is taken as a monomer, though some, such as BH3 and many of Al's, dimerise. Formulas show which atoms are joined, and no multiple bonds.", "method": {"program": "PySCF 2.15.1, in Gaussian basis sets with density fitting. Elements beyond Kr have scalar-relativistic core potentials, and lighter ones no relativity.", "search": "The learned potential OrbMol-v2 searched each molecule's shapes, conformers and spins. It sought the path from random guesses with the bonds half made, and by drawing the free molecules together, and followed each saddle down on both sides. Isomers of one complex are taken to interconvert freely.", "structures": "The lowest few forms of each molecule and the lowest path's saddles were relaxed in ωB97X-D3(BJ), in def2-TZVP with def2-SVP on C and H. So were that path's intermediates, and the reactants' complex and the deepest one where the potential binds them by over 34 kJ/mol, in one whole spin. That functional also gave the harmonic vibrations (by finite differences), the dipoles, the Mayer bond orders and the Hirshfeld charges, whose free atoms are spherical, spin-restricted Hartree–Fock ones. A structure that is marked as repeated is ωB97X-V's instead, as are its vibrations.", "energies": "Single points on those structures in def2-TZVPD, with no counterpoise correction. ωB97M-V is the main method, and each molecule has the spin that is lowest in it. Open shells are unrestricted, and so is a singlet saddle, pair's complex or molecule with a partly filled d shell, where ωB97X-D3(BJ) finds that lower. Those states were tested for stability only in that functional, from which the others start. The d⁰ molecules of Cr, Ru and Os were tested too, unless a doubt says otherwise, but are taken as open shells only where all four functionals prefer that by 8 kJ/mol or more, since exact exchange favours it. Other singlet molecules are restricted and untested. r²SCAN has no exact exchange, and usually puts barriers too low. Spin–orbit coupling is left out, but for the levels of free O, OH and halogen atoms, which are from separate first-order PBE0 runs in our DFT code.", "CCSD(T)": "On restricted Hartree–Fock orbitals with a frozen core, in def2-TZVPP, plus MP2's change on going to def2-QZVPP. It isn't extrapolated to a complete basis. Transition metals' outer s and p shells, and the d shells of Ga to Br and In to I, are correlated in these valence bases with no counterpoise correction, which overbinds their saddles and complexes (by up to 26 kJ/mol, or 39%, in a few tests in MP2).", "thermal_terms": "Ideal gases at 1 bar, of rigid rotors with unscaled harmonic vibrations, each in one conformer. The entropy of modes under about 100 cm⁻¹ is damped by Grimme's formula. All the methods share these terms."}, "known_errors": ["Against measurements on small molecules, ωB97M-V missed three of our five marks. Its reaction enthalpies are off by 7 kJ/mol on average (8%) in 27 cases with no transition metal, which passed, and by 20 (24%) in 14 with one, which missed. Its 16 rates of abstraction are off threefold on average, which passed. Its 12 other rates are off twentyfold, and their changes between like cases by 106%, which missed. The worst are its only two of transition metals: Ti(NMe2)4 with NH3 is ten million times too slow, for no known reason, and Fe(CO)4 with H2, which changes spin, 20,000 times too fast. Its 20 activation energies are off by 7 kJ/mol (42%), which missed. In that order CCSD(T), which lacks that Ti case, is off by 6%, 16%, elevenfold, eightfold and 21%. Four more cases have no calculated rate. Nearly all the rates are of silanes and germanes, and none is of Mo, W, Ru, Rh or Ir, nor of an exchange between centres, a silylation, an addition to an oxo or a transfer of O.", "In 47 random cases with a rate, most of them small, a separate search from other random starts gave one over ten times higher in 1 (2%), by 300,000 times, and over ten times lower in 2.", "DFT refines only the potential's lowest saddle for a stage, unless that fails. "], "molecules": {"MoCl4": {"spin": "triplet", "other_spins_over_it_kJ_mol": {"singlet, as one determinant that mixes spins (⟨S²⟩ is 1.00 in ωB97M-V), so the pure spin's gap can be twice this": {"ωB97M-V": 33.9, "PW6B95-D3(BJ)": 32.3, "PBE0-D3(BJ)": 35.2, "r²SCAN-D4": 42.2}}, "reacting_bonds": ["Mo–Cl 2.22 Å, order 1.12"], "charges_e": ["Mo +0.61"], "dipole_D": 0.01, "symmetry_number": 12}, "Si2H6": {"spin": "singlet", "reacting_bonds": ["Si–Si 2.33 Å, order 0.95"], "charges_e": ["Si +0.20"], "dipole_D": 0.0, "symmetry_number": 6}, "Mo(SiH3)Cl3": {"spin": "triplet", "other_spins_over_it_kJ_mol": {"singlet, as one determinant that mixes spins (⟨S²⟩ is 1.00 in ωB97M-V), so the pure spin's gap can be twice this": {"ωB97M-V": 38.2, "PW6B95-D3(BJ)": 33.3, "PBE0-D3(BJ)": 35.7, "r²SCAN-D4": 38.7}}, "reacting_bonds": ["Mo–Si 2.46 Å, order 1.04"], "charges_e": ["Mo +0.49"], "dipole_D": 0.26, "symmetry_number": 3}, "SiH3Cl": {"spin": "singlet", "reacting_bonds": ["Si–Cl 2.05 Å, order 1.13"], "charges_e": ["Si +0.34"], "dipole_D": 1.34, "symmetry_number": 3}}, "reaction_enthalpy_at_298_K_kJ_mol": {"ωB97M-V": -17.9, "PW6B95-D3(BJ)": -5.9, "PBE0-D3(BJ)": -3.8, "r²SCAN-D4": 1.5, "CCSD(T)": -15.5, "range": "19.4 kJ/mol, 217% of their mean size", "signs": "too near zero to tell"}, "of_which_zero_point_kJ_mol": 2.6, "reaction_entropy_at_298_K_J_mol_K": 10.7, "ωB97M-V_reaction_free_energy_at_1_bar_kJ_mol": {"100 °C": -21.8, "200 °C": -22.6, "300 °C": -23.3, "400 °C": -24.0}, "paths": [{"whole_spin": "triplet", "tries": 216, "path": "The lowest found, which DFT didn't confirm whole, so it has no rate. A lower one may exist.", "stages": [{"repeated": "So it was repeated in ωB97X-V, which gave any structure and vibrations here.", "no_saddle_in_DFT": "The potential has one between the reactants' complex and the products' complex. DFT converged one from it, but its descents didn't reach those minima.", "electronic_energy_of_the_potentials_saddle_over_the_free_reactants_kJ_mol": {"ωB97M-V": 97.6, "PW6B95-D3(BJ)": 81.9, "PBE0-D3(BJ)": 88.4, "r²SCAN-D4": 94.7, "range": "15.7 kJ/mol, 17% of their mean size", "signs": "agree"}}], "lowest_complexes_found": [{"what": "the products' complex", "enthalpy_over_the_free_reactants_at_298_K_kJ_mol": {"ωB97M-V": -23.6, "PW6B95-D3(BJ)": -15.7, "PBE0-D3(BJ)": -9.9, "r²SCAN-D4": 0.5, "range": "24.1 kJ/mol, 194% of their mean size", "signs": "too near zero to tell"}, "entropy_at_298_K_J_mol_K": -138.5, "parting": ["Mo–Cl 2.67 Å, order 0.37", "Si–Si 3.92 Å, order 0.00"], "forming": ["Mo–Si 2.49 Å, order 1.01", "Si–Cl 2.10 Å, order 0.94"], "charge_on_the_first_reactants_atoms_e": -0.1, "spin_on_them": 1.97}, {"what": "the reactants' complex", "enthalpy_over_the_free_reactants_at_298_K_kJ_mol": {"ωB97M-V": -14.1, "PW6B95-D3(BJ)": -18.0, "PBE0-D3(BJ)": -17.0, "r²SCAN-D4": -9.1, "range": "8.9 kJ/mol, 61% of their mean size", "signs": "agree"}, "entropy_at_298_K_J_mol_K": -142.0, "parting": ["Mo–Cl 2.25 Å, order 1.07", "Si–Si 2.33 Å, order 0.92"], "forming": ["Mo–Si 3.19 Å, order 0.18", "Si–Cl 3.44 Å, order 0.02"], "other_bonds_between_the_two": ["Mo–H 1.99 Å, order 0.24"], "charge_on_the_first_reactants_atoms_e": -0.04, "spin_on_them": 1.97}]}], "run_times": ["search over shapes, conformers and spins, with the learned potential OrbMol-v2, 4 runs (5 to 8 atoms): 12 to 21 s each on 4 vCPUs (AMD EPYC, Intel Xeon).", "ωB97X-D3(BJ) relaxations and vibrations, and single points in four functionals, in PySCF, 2 runs (5 to 8 atoms): 1,090 to 2,130 s each on 16 vCPUs (AMD EPYC).", "ωB97X-D3(BJ) relaxations and vibrations, and single points in four functionals, in PySCF, 2 runs (5 to 8 atoms): 37 to 60 s each on 4 vCPUs (AMD EPYC).", "search for a reaction's path, with the learned potential OrbMol-v2, 2 runs (13 atoms): 243 to 452 s each on 16 vCPUs (AMD EPYC, Intel Xeon).", "ωB97X-D3(BJ) saddle search and vibrations, and single points in four functionals, in PySCF (13 atoms): 19,674 s on 8 vCPUs (AMD EPYC).", "ωB97X-V saddle search and vibrations, and single points in four functionals, in PySCF (13 atoms): 15,894 s on 32 vCPUs (AMD EPYC).", "ωB97X-D3(BJ) relaxation of a complex, its vibrations, and single points in four functionals, in PySCF, 2 runs (13 atoms): 2,174 to 3,198 s each on 8 vCPUs (AMD EPYC).", "CCSD(T) in a triple-zeta basis, and MP2 in that and a quadruple-zeta one, in PySCF, 2 runs (5 to 8 atoms): 1,144 to 3,301 s each on 16 vCPUs (AMD EPYC, Intel Xeon).", "CCSD(T) in a triple-zeta basis, and MP2 in that and a quadruple-zeta one, in PySCF, 2 runs (5 to 8 atoms): 24 to 59 s each on 4 vCPUs (AMD EPYC)."]}